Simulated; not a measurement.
{"material": "I-42m Cu₂CdGeTe₄(001) on Fm-3m K₂O(110)", "family": "junctions of semiconductors and insulators", "design": {"substrate": "K2O", "film": "Cu2CdGeTe4", "fit": 1}, "method": "One abrupt interface between two stoichiometric slabs in vacuum, at 0 K, with the film strained to the substrate. Indices are on the axes of each space group's standard setting. Each crystal was relaxed beforehand in r²SCAN+rVV10 in VASP. The learned potential PET-MAD ranked its faces and endings, and with D3 chose the arrangement, and but for magnetic metals and some other magnets set the film's thinning and inner displacements and each slab's far face, which DFT holds as they are. r²SCAN+rVV10 in our DFT code (PAW, 480 eV, dipole correction) relaxed up to 6 Å on each side of the interface, and the same atoms of each slab alone, for up to three pairs of endings. The values are those of the pair with the highest work of separation less the cost of its two cuts, which is the potential's less what the bare slabs gain in DFT. Band edges are those of the unstrained bulk crystals in HSE06, plus any spin–orbit shift from r²SCAN in VASP, lined up by the atoms' potentials in each slab's middle, and followed to the interface along any field there.", "check_against_measurements": {"summary": "The valence offsets were compared with published measurements on 103 pairs, whatever face was measured, and the conduction offsets on 40, many of them derived from measured gaps. They were 0.91 and 0.93 eV off (root mean square). Half of the valence offsets were within 0.38 eV, but 19 missed by over 1 eV, and the worst by 3.9 eV. Sorted afterwards, those with a face that is said to be made neutral by a partly filled plane, or with a warning of a field, did no better than predicting no change, and those with a gap of over 6 eV were about 1.2 eV off. The work and the dipole are unchecked. About a fifth of the library was added after this comparison: most of its magnets, ordered alloys and semimetals, every crystal of over 24 atoms, and those with Pr, Nd or a noble gas.", "properties": {"valence offset": {"bar": "missed, with a mean error in a change of 0.92 eV, against a bar of 0.35 and 1.76 for predicting no change", "least_change_taken_as_resolved": "0.95 eV"}, "conduction offset": {"bar": "missed, with a mean error in a change of 0.70 eV, against a bar of 0.35 and 1.42 for predicting no change", "least_change_taken_as_resolved": "0.95 eV"}}}, "warnings": ["Spin–orbit coupling may close or invert Cu₂CdGeTe₄'s gap, which these edges don't allow for, so they may be out by a few tenths of an eV.", "Nothing tests how far the two crystals would react in time, or whether this interface could be grown. Other faces, endings or oxygen contents can give very different values."], "caution": "Some of these results are doubtful; see the notes after them.", "substrate": {"formula": "K2O", "space_group": "Fm-3m", "lattice_lengths_A": [6.331, 6.331, 6.331], "face": "(110)", "cells_in_the_ending": 1, "outer_planes_before_relaxing": "K₂O, K₂O at 2.2 Å", "on_the_relaxed_bare_face": "each element's outermost atom lies at a depth of 0.0 Å for K and 0.3 Å for O", "hse06_gap_eV": 3.22, "r2scan_rvv10_gap_without_spin_orbit_coupling_eV": 2.21, "spin_orbit_coupling_included": false, "bare_ionisation_energy_eV": 3.2, "bare_electron_affinity_eV": -0.02}, "film": {"formula": "Cu2CdGeTe4", "space_group": "I-42m", "lattice_lengths_A": [6.153, 6.153, 11.938], "face": "(001)", "cells_in_the_ending": 1, "outer_planes_before_relaxing": "Cu, Te₂ at 1.3 Å, CdGe at 3.0 Å (the cut goes through a plane of Cu₂, and leaves it partly filled, with Cu)", "on_the_relaxed_bare_face": "each element's outermost atom lies at a depth of 0.0 Å for Cu, 0.1 Å for Te, 1.6 Å for Cd and 1.7 Å for Ge", "note": "The lattice lengths are the unstrained crystal's, and the bare levels the strained film's.", "hse06_gap_eV": 0.53, "r2scan_rvv10_gap_without_spin_orbit_coupling_eV": 0.16, "spin_orbit_coupling_included": true, "bare_ionisation_energy_eV": 4.92, "bare_electron_affinity_eV": 4.39}, "fit": "3 cells of Cu₂CdGeTe₄(001) on 4 of K₂O(110), with [1-10] along [1-10], in 113.4 Å² and 204 atoms; the film is strained by +2.9% and −3.0% in the plane and +0.1% along its normal", "values": {"valence_offset_eV": 0.94, "conduction_offset_eV": -1.75, "work_of_separation_J_per_m2": 0.93, "shortest_distance_across_A": 1.81, "interface_dipole_eV": 2.66, "alignment": "straddling (type I), with the lower conduction edge in Cu₂CdGeTe₄ and the higher valence edge in Cu₂CdGeTe₄"}, "standard_errors": {}, "definitions": {"valence_offset_eV": "The film's valence edge less the substrate's.", "conduction_offset_eV": "The film's conduction edge less the substrate's.", "work_of_separation_J_per_m2": "The energy to part the interface into two relaxed slabs, with the film still strained.", "shortest_distance_across_A": "The shortest distance between an atom of the substrate and one of the film.", "interface_dipole_eV": "How far joining raises the film's levels against the substrate's, from where a common vacuum level puts them."}, "search": ["the learned potential PET-MAD, with D3's dispersion, relaxed 32 placings, and has a work of separation of 1.04 J/m² for this one", "K₂O ends, before relaxing and in one cell of its face, in K₂O, K₂O at 2.2 Å", "Cu₂CdGeTe₄ ends, before relaxing and in one cell of its face, in Cu, Te₂ at 1.3 Å, CdGe at 3.0 Å (the cut goes through a plane of Cu₂, and leaves it partly filled, with Cu)"], "other_endings": [], "bonding": "shortest distance across 1.81 Å (Cu–O, the film's atom first); contacts within 1.17 times their covalent radii and 0.7 Å of both atoms' shortest: Cu–O 1.8 per nm² at 1.81–1.85 Å, Te–O 0.9 per nm² at 2.02 Å, Te–K 9.7 per nm² at 3.34–3.86 Å, Cd–K 0.9 per nm² at 3.70 Å, Ge–K 0.9 per nm² at 3.72 Å, Cu–K 0.9 per nm² at 3.74 Å", "structure": {"cell_A": [[-8.954, 0.0, 0.0], [-4.477, -12.663, 0.0], [0.0, 0.0, 56.0]], "symbols": "K K O K K O K K O K K O K K O K K O K K O K K O K K O K K O K K O K K O K K O K K O K K O K K O K K O K K O K K O K K O K K O K K O K K O K K O K K O K K O K K O K K O K K O K K O K K O K K O K K O K K O K K O K K O Cu Te Te Cd Ge Te Te Cu Cu Te Te Cd Ge Te Te Cu Cu Te Te Cd Ge Te Te Cu Cu Te Te Cd Ge Te Te Cu Cu Te Te Cd Ge Te Te Cu Cu Te Te Cd Ge Te Te Cu Cu Te Te Cd Ge Te Te Cu Cu Te Te Cd Ge Te Te Cu Cu Te Te Cd Ge Te Te Cu Cu Te Te Cd Ge Te Te Cu Cu Te Te Cd Ge Te Te Cu Cu Te Te Cd Ge Te Te Cu", "substrate_atoms": 108, "positions_from_the_learned_potential_A": [[-6.71, -4.84, 6.96], [-6.71, -1.49, 6.96], [-8.96, -6.33, 7.23], [-8.95, -1.6, 9.29], [-8.96, -4.73, 9.28], [-6.72, -3.17, 9.15], [-6.72, -4.75, 11.5], [-6.72, -1.58, 11.5], [-8.95, -6.33, 11.5], [-8.95, -1.58, 13.74], [-8.95, -4.75, 13.74], [-6.72, -3.17, 13.74], [-6.72, -4.75, 15.97], [-6.72, -1.58, 15.97], [-8.95, -6.33, 15.97], [-8.95, -1.58, 18.21], [-8.95, -4.75, 18.21], [-6.72, -3.17, 18.21], [-6.66, -4.73, 20.42], [-6.74, -1.54, 20.41], [-8.94, -6.36, 20.39], [-9.02, -1.7, 22.6], [-8.74, -4.75, 22.67], [-6.67, -3.01, 22.57], [-7.89, -5.57, 26.57], [-6.73, -2.12, 25.01], [-8.99, -6.43, 24.51], [-2.24, -4.84, 6.96], [-2.23, -1.49, 6.96], [-4.48, -6.33, 7.23], [-4.48, -1.6, 9.29], [-4.48, -4.73, 9.28], [-2.24, -3.17, 9.15], [-2.24, -4.75, 11.5], [-2.24, -1.58, 11.5], [-4.48, -6.33, 11.5], [-4.48, -1.58, 13.74], [-4.48, -4.75, 13.74], [-2.24, -3.17, 13.74], [-2.24, -4.75, 15.97], [-2.24, -1.58, 15.97], [-4.48, -6.33, 15.97], [-4.48, -1.58, 18.21], [-4.48, -4.75, 18.21], [-2.24, -3.17, 18.21], [-2.28, -4.77, 20.57], [-2.25, -1.6, 20.42], [-4.47, -6.38, 20.44], [-4.48, -1.56, 22.6], [-4.64, -4.72, 22.9], [-2.34, -3.17, 22.74], [-2.03, -4.87, 24.92], [-2.45, -1.78, 25.02], [-4.19, -6.53, 24.72], [-6.71, -11.17, 6.96], [-6.71, -7.82, 6.96], [-4.48, -0.0, 7.23], [-8.95, -7.93, 9.29], [-8.96, -11.07, 9.28], [-6.72, -9.5, 9.15], [-6.72, -11.08, 11.5], [-6.72, -7.91, 11.5], [-8.95, -12.66, 11.5], [-8.95, -7.91, 13.74], [-8.95, -11.08, 13.74], [-6.72, -9.5, 13.74], [-6.72, -11.08, 15.97], [-6.72, -7.91, 15.97], [-4.48, 0.0, 15.97], [-8.95, -7.91, 18.21], [-8.95, -11.08, 18.21], [-6.72, -9.5, 18.21], [-6.73, -11.08, 20.43], [-6.69, -7.92, 20.48], [-8.94, -12.65, 20.44], [-9.05, -8.0, 22.54], [-8.88, -11.05, 22.77], [-6.67, -9.55, 22.75], [-6.54, -10.97, 25.27], [-6.72, -7.71, 24.65], [-8.78, -12.55, 24.94], [-11.19, -11.17, 6.96], [-11.19, -7.82, 6.96], [-0.0, -0.0, 7.23], [-4.48, -7.93, 9.29], [-4.48, -11.07, 9.28], [-11.2, -9.5, 9.15], [-11.19, -11.08, 11.5], [-11.19, -7.91, 11.5], [-4.48, -12.66, 11.5], [-4.48, -7.91, 13.74], [-4.48, -11.08, 13.74], [-11.19, -9.5, 13.74], [-11.19, -11.08, 15.97], [-11.19, -7.91, 15.97], [0.0, 0.0, 15.97], [-4.48, -7.91, 18.21], [-4.48, -11.08, 18.21], [-11.19, -9.5, 18.21], [-11.18, -11.1, 20.49], [-11.19, -7.91, 20.38], [-0.04, -0.01, 20.39], [-4.32, -8.03, 22.65], [-4.56, -11.2, 22.64], [-11.19, -9.68, 22.78], [-11.43, -11.26, 25.02], [-11.0, -8.02, 25.1], [-0.1, -0.24, 24.68], [-9.51, -5.42, 49.04], [-2.61, -1.06, 49.03], [-2.98, -5.58, 49.02], [-2.8, -3.32, 47.35], [-7.28, -3.32, 47.31], [-5.16, -3.31, 45.73], [-9.39, -3.32, 45.72], [-0.56, -1.2, 44.31], [-9.52, -5.43, 44.32], [-2.8, -5.31, 43.05], [-2.8, -1.32, 43.05], [-7.27, -3.32, 41.33], [-2.8, -3.31, 41.36], [-9.65, -3.31, 39.76], [-4.9, -3.31, 39.75], [-9.52, -5.42, 38.34], [-0.57, -1.21, 38.34], [-2.8, -1.09, 37.07], [-2.8, -5.54, 37.07], [-2.79, -3.32, 35.36], [-7.28, -3.31, 35.38], [-5.17, -3.31, 33.79], [-9.38, -3.31, 33.78], [-0.56, -1.2, 32.36], [-9.52, -5.43, 32.37], [-2.79, -5.26, 31.07], [-2.81, -1.25, 31.0], [-7.06, -3.22, 29.29], [-2.71, -3.28, 29.3], [-9.48, -2.89, 27.68], [-4.78, -3.66, 27.53], [-4.65, -5.83, 26.34], [-5.03, -9.64, 49.04], [-7.08, -5.28, 49.03], [-7.45, -9.8, 49.02], [-7.27, -7.54, 47.35], [-2.8, -7.54, 47.31], [-9.64, -7.53, 45.73], [-4.91, -7.54, 45.72], [-5.04, -5.42, 44.31], [-5.04, -9.65, 44.32], [-7.28, -9.54, 43.05], [-7.28, -5.54, 43.05], [-2.79, -7.54, 41.33], [-7.28, -7.54, 41.36], [-5.17, -7.53, 39.76], [-9.38, -7.53, 39.75], [-5.04, -9.64, 38.34], [-5.04, -5.43, 38.34], [-7.28, -5.31, 37.07], [-7.28, -9.76, 37.07], [-7.27, -7.54, 35.36], [-2.8, -7.54, 35.38], [-9.65, -7.53, 33.79], [-4.9, -7.53, 33.78], [-5.04, -5.42, 32.36], [-5.04, -9.65, 32.37], [-7.29, -9.72, 31.12], [-7.3, -5.48, 31.05], [-3.07, -7.57, 29.53], [-7.33, -7.65, 29.58], [-5.38, -7.82, 27.84], [-9.53, -8.0, 28.11], [-9.58, -10.48, 28.08], [-5.03, -1.2, 49.04], [-11.56, -9.5, 49.03], [-7.45, -1.36, 49.02], [-11.75, -11.76, 47.35], [-7.28, -11.76, 47.31], [-5.16, -11.75, 45.73], [-9.39, -11.76, 45.72], [-9.52, -9.64, 44.31], [-5.04, -1.21, 44.32], [-7.28, -1.09, 43.05], [-11.76, -9.76, 43.05], [-7.27, -11.76, 41.33], [-11.75, -11.76, 41.36], [-9.65, -11.76, 39.76], [-4.9, -11.75, 39.75], [-5.04, -1.2, 38.34], [-9.52, -9.65, 38.34], [-11.76, -9.54, 37.07], [-7.28, -1.32, 37.07], [-11.75, -11.76, 35.36], [-7.28, -11.76, 35.38], [-5.17, -11.76, 33.79], [-9.38, -11.75, 33.78], [-9.52, -9.64, 32.36], [-5.04, -1.21, 32.37], [-7.24, -1.07, 31.07], [-11.77, -9.76, 31.26], [-7.03, -11.81, 29.09], [-11.22, -11.62, 29.5], [-9.09, -12.58, 26.96], [-4.42, -11.32, 27.99], [-9.06, -0.66, 26.49]], "relaxed_positions_A": [[-6.71, -4.84, 6.96], [-6.71, -1.49, 6.96], [-8.96, -6.33, 7.23], [-8.95, -1.6, 9.29], [-8.96, -4.73, 9.28], [-6.72, -3.17, 9.15], [-6.72, -4.75, 11.5], [-6.72, -1.58, 11.5], [-8.95, -6.33, 11.5], [-8.95, -1.58, 13.74], [-8.95, -4.75, 13.74], [-6.72, -3.17, 13.74], [-6.72, -4.75, 15.97], [-6.72, -1.58, 15.97], [-8.95, -6.33, 15.97], [-8.95, -1.58, 18.21], [-8.95, -4.75, 18.21], [-6.72, -3.17, 18.21], [-6.66, -4.74, 20.41], [-6.72, -1.54, 20.39], [-8.94, -6.36, 20.39], [-8.99, -1.73, 22.54], [-8.77, -4.77, 22.64], [-6.66, -3.04, 22.55], [-7.94, -5.56, 26.59], [-6.8, -2.18, 25.0], [-9.0, -6.43, 24.51], [-2.24, -4.84, 6.96], [-2.23, -1.49, 6.96], [-4.48, -6.33, 7.23], [-4.48, -1.6, 9.29], [-4.48, -4.73, 9.28], [-2.24, -3.17, 9.15], [-2.24, -4.75, 11.5], [-2.24, -1.58, 11.5], [-4.48, -6.33, 11.5], [-4.48, -1.58, 13.74], [-4.48, -4.75, 13.74], [-2.24, -3.17, 13.74], [-2.24, -4.75, 15.97], [-2.24, -1.58, 15.97], [-4.48, -6.33, 15.97], [-4.48, -1.58, 18.21], [-4.48, -4.75, 18.21], [-2.24, -3.17, 18.21], [-2.27, -4.77, 20.55], [-2.26, -1.6, 20.42], [-4.46, -6.38, 20.46], [-4.49, -1.56, 22.64], [-4.62, -4.75, 22.86], [-2.33, -3.17, 22.72], [-2.04, -4.86, 24.9], [-2.37, -1.74, 24.96], [-4.21, -6.52, 24.76], [-6.71, -11.17, 6.96], [-6.71, -7.82, 6.96], [-4.48, -0.0, 7.23], [-8.95, -7.93, 9.29], [-8.96, -11.07, 9.28], [-6.72, -9.5, 9.15], [-6.72, -11.08, 11.5], [-6.72, -7.91, 11.5], [-8.95, -12.66, 11.5], [-8.95, -7.91, 13.74], [-8.95, -11.08, 13.74], [-6.72, -9.5, 13.74], [-6.72, -11.08, 15.97], [-6.72, -7.91, 15.97], [-4.48, 0.0, 15.97], [-8.95, -7.91, 18.21], [-8.95, -11.08, 18.21], [-6.72, -9.5, 18.21], [-6.72, -11.08, 20.44], [-6.68, -7.92, 20.48], [-8.93, -12.64, 20.46], [-9.02, -8.02, 22.55], [-8.87, -11.06, 22.77], [-6.64, -9.57, 22.77], [-6.48, -10.93, 25.24], [-6.71, -7.67, 24.64], [-8.7, -12.49, 24.96], [-11.19, -11.17, 6.96], [-11.19, -7.82, 6.96], [-0.0, -0.0, 7.23], [-4.48, -7.93, 9.29], [-4.48, -11.07, 9.28], [-11.2, -9.5, 9.15], [-11.19, -11.08, 11.5], [-11.19, -7.91, 11.5], [-4.48, -12.66, 11.5], [-4.48, -7.91, 13.74], [-4.48, -11.08, 13.74], [-11.19, -9.5, 13.74], [-11.19, -11.08, 15.97], [-11.19, -7.91, 15.97], [0.0, 0.0, 15.97], [-4.48, -7.91, 18.21], [-4.48, -11.08, 18.21], [-11.19, -9.5, 18.21], [-11.18, -11.1, 20.48], [-11.19, -7.91, 20.4], [-0.03, -0.0, 20.4], [-4.32, -8.04, 22.67], [-4.53, -11.23, 22.65], [-11.19, -9.69, 22.79], [-11.4, -11.29, 25.0], [-11.0, -8.01, 25.09], [-0.02, -0.36, 24.68], [-9.56, -5.43, 49.09], [-2.65, -1.06, 49.07], [-3.02, -5.58, 49.07], [-2.84, -3.32, 47.39], [-7.33, -3.32, 47.36], [-5.21, -3.31, 45.77], [-9.44, -3.32, 45.77], [-0.61, -1.2, 44.36], [-9.57, -5.43, 44.36], [-2.85, -5.32, 43.09], [-2.85, -1.32, 43.09], [-7.32, -3.32, 41.38], [-2.85, -3.32, 41.4], [-9.69, -3.32, 39.81], [-4.95, -3.31, 39.8], [-9.57, -5.42, 38.38], [-0.62, -1.21, 38.39], [-2.85, -1.1, 37.12], [-2.85, -5.54, 37.12], [-2.84, -3.32, 35.4], [-7.32, -3.32, 35.43], [-5.22, -3.32, 33.83], [-9.42, -3.31, 33.82], [-0.61, -1.2, 32.41], [-9.57, -5.43, 32.41], [-2.84, -5.3, 31.12], [-2.86, -1.25, 31.02], [-7.12, -3.21, 29.34], [-2.73, -3.3, 29.37], [-9.58, -2.87, 27.73], [-4.77, -3.61, 27.62], [-4.62, -5.74, 26.34], [-5.08, -9.65, 49.09], [-7.13, -5.28, 49.07], [-7.5, -9.8, 49.07], [-7.32, -7.54, 47.39], [-2.85, -7.54, 47.36], [-9.69, -7.53, 45.77], [-4.96, -7.54, 45.77], [-5.09, -5.42, 44.36], [-5.09, -9.65, 44.36], [-7.33, -9.54, 43.09], [-7.33, -5.54, 43.09], [-2.84, -7.54, 41.38], [-7.32, -7.54, 41.4], [-5.22, -7.54, 39.81], [-9.42, -7.54, 39.8], [-5.09, -9.64, 38.38], [-5.09, -5.43, 38.39], [-7.33, -5.32, 37.12], [-7.33, -9.76, 37.12], [-7.32, -7.54, 35.4], [-2.85, -7.54, 35.43], [-9.69, -7.54, 33.83], [-4.95, -7.54, 33.82], [-5.09, -5.42, 32.41], [-5.09, -9.65, 32.41], [-7.34, -9.72, 31.18], [-7.35, -5.49, 31.09], [-3.18, -7.61, 29.56], [-7.41, -7.66, 29.62], [-5.49, -7.72, 27.86], [-9.61, -7.99, 28.17], [-9.51, -10.48, 28.13], [-5.08, -1.2, 49.09], [-11.61, -9.5, 49.07], [-7.5, -1.36, 49.07], [-11.8, -11.76, 47.39], [-7.33, -11.77, 47.36], [-5.21, -11.75, 45.77], [-9.44, -11.76, 45.77], [-9.57, -9.64, 44.36], [-5.09, -1.21, 44.36], [-7.33, -1.1, 43.09], [-11.81, -9.76, 43.09], [-7.32, -11.76, 41.38], [-11.8, -11.76, 41.4], [-9.69, -11.76, 39.81], [-4.95, -11.76, 39.8], [-5.09, -1.2, 38.38], [-9.57, -9.65, 38.39], [-11.8, -9.54, 37.12], [-7.33, -1.32, 37.12], [-11.8, -11.76, 35.4], [-7.32, -11.76, 35.43], [-5.22, -11.76, 33.83], [-9.42, -11.76, 33.82], [-9.57, -9.64, 32.41], [-5.09, -1.21, 32.41], [-7.28, -1.06, 31.11], [-11.82, -9.76, 31.31], [-6.96, -11.78, 29.14], [-11.17, -11.62, 29.56], [-9.03, -12.55, 26.96], [-4.36, -11.32, 28.04], [-9.02, -0.59, 26.52]], "largest_force_eV_per_A": 0.059}, "notes_on_the_results": {"known_limit": "Our DFT code often warns that a k-mesh, which is shifted off Γ, lacks the crystal's symmetry. For 107 bulk crystals with that warning, the HSE06 gaps were within 0.1 eV of VASP's. Its effect on the slabs is untested. ", "warnings": ["Cu₂CdGeTe₄'s bare levels, and so the dipole, are those of its partly filled plane, and may be far from a real surface's. So may the line-up, where the crystals hardly bond.", "The joined cell has rearranged, moving an atom of K in K₂O by 2.2 Å and an atom of Cu in Cu₂CdGeTe₄ by 1.9 Å, and another search could end elsewhere.", "The crystals have begun to react or mix, and the values include that. These atoms have lost at least half of their shortest bonds to their own crystal, and are bonded to the other: 1 K of K₂O (from O to Te).", "Alone, the slab of Cu₂CdGeTe₄ has rearranged, moving an atom of Cu by 2.6 Å. Its bare levels are that slab's, and the work is measured against it."]}, "run_times": ["structure search with the learned potential PET-MAD and D3 (204 atoms): 544 s on 16 vCPUs (AMD EPYC).", "r²SCAN+rVV10 potentials and edges of a bulk crystal in our DFT code, 2 runs (3 to 8 atoms): 7 to 8 s each on 16 vCPUs (AMD EPYC).", "HSE06 band edges of a bulk crystal in our DFT code, 2 runs (3 to 8 atoms): 5 to 37 s each on 16 vCPUs (AMD EPYC).", "r²SCAN+rVV10 relaxation of a slab in our DFT code, 3 runs (96 to 204 atoms): 167 to 1,811 s each on 16 vCPUs (Intel Xeon).", "r²SCAN+rVV10 single point of a slab in our DFT code (204 atoms): 547 s on 60 vCPUs (Intel Xeon).", "r²SCAN+rVV10 single point of a slab in our DFT code, 2 runs (96 to 108 atoms): 142 to 231 s each on 16 vCPUs (Intel Xeon)."]}